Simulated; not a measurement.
{"subject": "Diffusion of N as an interstitial along the (211) twin boundary of MoSi2 (C11b)", "series": ["Interstitials diffusing along the (211) twin boundary of MoSi2 (C11b), in which the moving element changes", "Diffusion of N as an interstitial along grain boundaries of MoSi2 (C11b), in which the boundary changes"], "method": "Plane-wave PAW r²SCAN, at a cutoff of 510 eV, with no spin–orbit coupling, zero-point energy, tunnelling or entropy. The periodic cell has 162 sites and one defect, 8.4 Å from its images. Its size is fixed, as are the atoms at its second boundary, 12.9 Å away. The perfect crystal's cell has 81 sites, and meshes that are about as dense. The perfect crystal's lowest form was also relaxed in r²SCAN in a cell of 432 sites. That changes its lowest energy by -0.02 eV in r²SCAN, -0.02 eV in PBEsol and -0.03 eV in RPBE, and the segregation energies count from there. The perfect crystal's barriers are still the smaller cell's. A learned potential proposed the defect's forms and the hops between them, some of several atoms at once, within about 4.5 Å of the boundary. An optimiser of ours then relaxed on r²SCAN's forces the forms that might be lowest, and the forms and saddles of the lowest routes, aiming at 0.03 eV/Å, on 4 k-points and with a Gaussian smearing of 0.25 eV. Those runs had no spin. For some lesser hop it found only a path that stays under the route's top, and no saddle. Hops in which atoms pass from site to site in a ring round the cell, or that take an antisite about half its width from the rest of the defect, were left out. Each relaxed hop was traced from end to end, in steps that move no atom by more than about 1 Å, so a short one may have no points but its ends and its top. No frequencies were calculated. Each energy is a single point on 27 k-points, with a search for lower electronic states, extrapolated from a smearing of 0.15 eV. There the program solves a few k-points and interpolates to the rest, and the search's trials take a coarser mesh. The other methods are such single points on r²SCAN's deciding structures, on 27 k-points, scaled to their own volume of MoSi2: PBEsol (480 eV, lengths × 0.9978) and RPBE (480 eV, lengths × 1.0101). Lengths, charges and moments are r²SCAN's. A route is a chain of hops that carries N on without end, at least partly along the named direction, and its migration barrier is its highest point over that defect's lowest form. Each migration barrier counts from the lowest state in its own cell, so where the boundary binds the mover it can have a higher one than the crystal and still carry more.", "known_errors": "In random cases without a gap, a second search, twice as hard and on another potential, changed the easiest direction's value by 0.03 eV on average (2% of the mean value), and by over 0.1 eV in 4 of 32, and the other direction's by 0.02 eV on average (1% of the mean value), and by over 0.1 eV in 3 of 32. In tests, mostly of metals' grain boundaries, a new search in a cell of about twice the area changed the easiest direction's value by 0.15 eV on average (8% of the mean value), and by over 0.1 eV in 7 of 12, and the other direction's by 0.13 eV on average (6% of the mean value), and by over 0.1 eV in 3 of 11. One ordered boundary or interface at 0 K isn't a real one, which is more disordered and has many routes. In MoSi2 and WSi2 a defect's energy can converge slowly with the cell's size. So a weak binding's sign may differ at a lower coverage. ", "lab_check": "Too few measurements could be compared to pass or fail our migration barriers in conducting compounds. The mean error of r²SCAN was 1.56 eV for 3 loosely measured activation energies of guests in films of TiN (205% of their size, with all of ours too high). Such measurements disagree widely, and a film may have open gaps between its grains.", "clean_boundary": {"method": "r²SCAN", "crystal": "C11b", "disorientation_deg": 42.11, "energy_J_m2": 1.551, "excess_volume_A": 0.22, "work_of_separation_J_m2": 3.24, "roomiest_hole_radius_A": 2.23, "roomiest_hole_radius_in_the_bulk_A": 1.73, "repeat_in_coincidence_cells": 1, "found_by": "A search of 886 trials on interatomic potentials, ranked by the learned PET-MAD, varied the grains' slide, the boundary's number of atoms and its repeat, at the crystal's composition. r²SCAN relaxed the lowest candidates, and this is the lowest of those that ended soundly, or the simplest that ties with it."}, "in_the_perfect_crystal": [{"defect": "N as an interstitial", "searched": {"PET-MAD": {"starts": 30, "forms": 3, "paths": 164}, "r²SCAN": {"forms": 2, "paths": 9, "further_tops_looked_at": 11}}, "forms": [{"form": "A", "N": {"neighbours_A": {"Si": [1.75, 1.76], "Mo": [2.05, 2.05]}, "next_atom_beyond_those_A": 2.48, "Voronoi_volume_A3": 8.5, "Bader_charge_e": -2.16}, "over_the_lowest_form_eV": {"r²SCAN": 0.0}}, {"form": "B", "N": {"neighbours_A": {"Si": [1.72, 1.72], "Mo": [1.97]}, "next_atom_beyond_those_A": 2.34, "Voronoi_volume_A3": 9.6, "Bader_charge_e": -2.12}, "over_the_lowest_form_eV": {"r²SCAN": 0.49}}], "main_hops": [{"hop": 1, "between_forms": ["B", "B"], "atoms_that_move_A": [["N", 0.82]], "N_at_the_top": {"neighbours_A": {"Si": [1.72, 1.72], "Mo": [2.03, 2.03]}, "next_atom_beyond_those_A": 2.87, "Voronoi_volume_A3": 9.4, "Bader_charge_e": -2.11}, "top_over_its_two_ends_eV": {"r²SCAN": [0.21, 0.21]}, "top_over_the_lowest_form_eV": {"r²SCAN": 0.7}}, {"hop": 2, "between_forms": ["A", "B"], "atoms_that_move_A": [["N", 1.56]], "N_at_the_top": {"neighbours_A": {"Si": [1.73, 1.89], "Mo": [1.97, 1.97]}, "next_atom_beyond_those_A": 2.48, "Voronoi_volume_A3": 9.0, "Bader_charge_e": -2.01}, "top_over_its_two_ends_eV": {"r²SCAN": [0.96, 0.47]}, "top_over_the_lowest_form_eV": {"r²SCAN": 0.96}}], "lowest_route_in_any_direction": {"hops_in_a_repeat": 3, "repeat_A": 3.2, "highest_hop": 2, "migration_barrier_eV": {"r²SCAN": 0.96, "PBEsol": 0.94, "RPBE": 0.87}}}], "at_the_boundary": [{"defect": "N as an interstitial", "searched": {"PET-MAD": {"starts": 108, "forms": 35, "paths": 90}, "r²SCAN": {"forms": 6, "paths": 6, "further_tops_looked_at": 3}}, "forms": [{"form": "A", "N": {"height_A": 0.0, "neighbours_A": {"Si": [1.75, 1.75, 1.8], "Mo": [2.05]}, "next_atom_beyond_those_A": 2.94, "Voronoi_volume_A3": 9.3, "Bader_charge_e": -2.35}, "over_the_lowest_form_eV": {"r²SCAN": 0.0}}, {"form": "B", "N": {"height_A": 0.03, "neighbours_A": {"Si": [1.81, 1.87, 1.96], "Mo": [2.11, 2.13]}, "next_atom_beyond_those_A": 2.78, "Voronoi_volume_A3": 9.7, "Bader_charge_e": -2.24}, "atoms_between_sites": ["N", "Si"], "over_the_lowest_form_eV": {"r²SCAN": 0.13}}, {"form": "C", "N": {"height_A": 0.07, "neighbours_A": {"Si": [1.78, 1.86, 2.04], "Mo": [2.09, 2.15]}, "next_atom_beyond_those_A": 3.05, "Voronoi_volume_A3": 10.2, "Bader_charge_e": -2.18}, "atoms_between_sites": ["N", "Si"], "over_the_lowest_form_eV": {"r²SCAN": 0.35}}], "main_hops": [{"hop": 1, "between_forms": ["B", "C"], "atoms_that_move_A": [["N", 1.68]], "N_at_the_top": {"height_A": 0.1, "neighbours_A": {"Si": [1.69], "Mo": [1.93, 2.05]}, "next_atom_beyond_those_A": 2.4, "Voronoi_volume_A3": 10.8, "Bader_charge_e": -1.71}, "top_over_its_two_ends_eV": {"r²SCAN": [0.81, 0.59]}, "top_over_the_lowest_form_eV": {"r²SCAN": 0.94}}, {"hop": 2, "between_forms": ["B", "A"], "atoms_that_move_A": [["N", 2.21]], "N_at_the_top": {"height_A": 0.0, "neighbours_A": {"Si": [1.69, 1.69]}, "next_atom_beyond_those_A": 2.02, "Voronoi_volume_A3": 9.4, "Bader_charge_e": -2.28}, "top_over_its_two_ends_eV": {"r²SCAN": [0.84, 0.97]}, "top_over_the_lowest_form_eV": {"r²SCAN": 0.97}}], "lowest_route_along_[1-20]": {"hops_in_a_repeat": 3, "repeat_A": {"[1-20]": 2.15, "[21-5]": 3.97}, "highest_hop": 2, "migration_barrier_eV": {"r²SCAN": 0.97, "PBEsol": 0.9, "RPBE": 0.86}}, "lowest_route_along_[21-5]": {"hops_in_a_repeat": 3, "repeat_A": {"[1-20]": 2.15, "[21-5]": 3.97}, "highest_hop": 2, "migration_barrier_eV": {"r²SCAN": 0.97, "PBEsol": 0.9, "RPBE": 0.86}}}], "result": {"in the perfect crystal": {"migration_barrier_eV": {"r²SCAN": 0.96, "PBEsol": 0.94, "RPBE": 0.87}}, "along [1-20]": {"migration_barrier_eV": {"r²SCAN": 0.97, "PBEsol": 0.9, "RPBE": 0.86}}, "along [21-5]": {"migration_barrier_eV": {"r²SCAN": 0.97, "PBEsol": 0.9, "RPBE": 0.86}}, "segregation_energy_eV_negative_if_bound": {"r²SCAN": -2.37, "PBEsol": -1.92, "RPBE": -1.96}, "easiest_top_over_the_lowest_state_in_the_perfect_crystal_eV": {"r²SCAN": -1.39, "PBEsol": -1.02, "RPBE": -1.1}, "easiest_direction_less_the_perfect_crystal_eV": {"r²SCAN": 0.01, "PBEsol": -0.04, "RPBE": -0.01}, "agreement": "In r²SCAN, PBEsol and RPBE the difference is within 0.05 eV of zero.", "with_the_segregation_energy_counted": {"about": "That difference plus the segregation energy is the change in the activation energy of the flux that this defect carries, while it's dilute and in equilibrium with the perfect crystal. A strongly bound one soon fills its sites, and then gains less. Another defect may carry more.", "easiest_direction_less_the_perfect_crystal_eV": {"r²SCAN": -2.35, "PBEsol": -1.96, "RPBE": -1.97}, "agreement": "The methods agree on the sign. In r²SCAN, PBEsol and RPBE that flux has a lower activation energy along the boundary. They span 0.39 eV, or 17% of the largest."}, "log10_rates": {"about": "The common logarithm of (kT/h) exp(−E/kT), per second, with that migration barrier as E. The prefactor is assumed, and entropies and correlation are left out, so it may be off by a few powers of ten. It's for a defect that is already there.", "at_100_C": {"easiest direction": {"r²SCAN": -0.2, "PBEsol": 0.7, "RPBE": 1.3, "spread": 1.5}, "perfect crystal": {"r²SCAN": -0.1, "PBEsol": 0.2, "RPBE": 1.1, "spread": 1.2}}, "at_400_C": {"easiest direction": {"r²SCAN": 5.9, "PBEsol": 6.4, "RPBE": 6.7, "spread": 0.8}, "perfect crystal": {"r²SCAN": 6.0, "PBEsol": 6.1, "RPBE": 6.6, "spread": 0.6}}}}, "structures": {"of": "N as an interstitial, at the boundary, relaxed in r²SCAN", "cell_A": [[9.3072, 3.9741, 0.0], [-2.8638, 7.9482, 0.0], [0.0, 0.0, 25.7905]], "boundary_at_z_A": 12.9, "symbols": "Si Si Mo Si Mo Si Si Mo Si Si Si Mo Si Mo Si Si Mo Si Si Si Mo Si Mo Si Si Mo Si Si Mo Si Si Mo Si Si Mo Si Si Mo Si Si Mo Si Si Mo Si Si Mo Si Si Si Mo Si Mo Si Si Mo Si Si Mo Si Si Mo Si Si Mo Si Si Mo Si Si Mo Si Si Mo Si Si Mo Si Si Mo Si Si Mo Si Si Mo Si Si Mo Si Si Mo Si Si Si Mo Si Mo Si Si Mo Si Si Mo Si Si Mo Si Si Mo Si Si Mo Si Si Mo Si Si Mo Si Si Mo Si Si Mo Si Si Mo Si Si Mo Si Si Mo Si Si Mo Si Si Si Mo Si Mo Si Si Mo Si Si Mo Si Si Mo Si Si Mo Si Si Mo Si Si Mo Si N", "lowest_form_A": [[2.42, 1.41, 0.0], [4.62, 0.12, 0.0], [2.23, -1.09, 0.0], [4.27, -2.28, 1.23], [6.46, -0.9, 1.56], [1.44, 0.48, 1.99], [1.44, 0.48, 23.8], [6.46, -0.9, 24.23], [4.27, -2.28, 24.56], [4.56, 5.38, 0.0], [6.77, 4.1, 0.0], [4.38, 2.89, 0.0], [6.42, 1.69, 1.23], [8.61, 3.08, 1.56], [3.59, 4.45, 1.99], [3.59, 4.45, 23.8], [8.61, 3.08, 24.23], [6.42, 1.69, 24.56], [6.71, 9.36, 0.0], [8.92, 8.07, 0.0], [6.52, 6.86, 0.0], [8.56, 5.66, 1.23], [10.75, 7.05, 1.56], [5.74, 8.43, 1.99], [5.74, 8.43, 23.8], [10.75, 7.05, 24.23], [8.56, 5.66, 24.56], [3.62, 1.92, 2.44], [3.57, -0.65, 2.94], [5.7, 0.74, 3.42], [5.74, -1.79, 3.84], [0.72, -0.4, 4.32], [2.86, 1.01, 4.82], [2.87, -1.52, 5.24], [5.01, -0.13, 5.74], [5.01, -2.71, 6.2], [2.15, 2.71, 6.66], [2.14, 0.13, 7.13], [4.29, 1.52, 7.62], [4.3, -1.02, 8.04], [6.45, 0.4, 8.54], [1.41, 1.78, 9.02], [1.45, -0.75, 9.46], [3.58, 0.64, 9.91], [3.54, -1.91, 10.4], [5.72, -0.49, 10.89], [0.71, 0.88, 11.33], [2.73, 2.34, 11.49], [4.75, -1.45, 12.9], [2.57, -0.19, 12.88], [5.09, 0.94, 12.9], [2.73, 2.33, 14.3], [0.71, 0.87, 14.46], [5.72, -0.49, 14.9], [3.54, -1.91, 15.39], [3.58, 0.64, 15.88], [1.46, -0.75, 16.33], [1.41, 1.78, 16.77], [6.45, 0.4, 17.25], [4.3, -1.02, 17.75], [4.29, 1.52, 18.17], [2.14, 0.13, 18.66], [2.15, 2.71, 19.13], [5.01, -2.71, 19.59], [5.01, -0.13, 20.06], [2.87, -1.52, 20.55], [2.86, 1.01, 20.97], [0.72, -0.4, 21.47], [5.74, -1.79, 21.95], [5.7, 0.74, 22.37], [3.57, -0.65, 22.85], [3.62, 1.92, 23.35], [5.76, 5.89, 2.44], [5.72, 3.32, 2.94], [7.85, 4.71, 3.42], [7.88, 2.18, 3.84], [2.86, 3.58, 4.32], [5.01, 4.99, 4.82], [5.02, 2.45, 5.24], [7.16, 3.84, 5.74], [7.16, 1.27, 6.2], [4.3, 6.68, 6.66], [4.3, 4.1, 7.12], [6.44, 5.49, 7.63], [6.45, 2.95, 8.06], [8.58, 4.36, 8.56], [3.57, 5.77, 9.01], [3.61, 3.24, 9.44], [5.73, 4.61, 9.95], [5.7, 2.02, 10.46], [7.86, 3.48, 10.89], [2.79, 4.93, 11.24], [5.01, 6.28, 11.64], [6.9, 2.54, 12.9], [4.59, 4.09, 12.9], [7.03, 5.04, 12.9], [5.01, 6.28, 14.15], [2.79, 4.93, 14.55], [7.86, 3.48, 14.9], [5.71, 2.02, 15.34], [5.73, 4.61, 15.84], [3.61, 3.24, 16.35], [3.57, 5.77, 16.78], [8.59, 4.36, 17.23], [6.45, 2.95, 17.73], [6.44, 5.49, 18.16], [4.3, 4.1, 18.67], [4.3, 6.68, 19.13], [7.16, 1.27, 19.59], [7.16, 3.84, 20.05], [5.02, 2.45, 20.55], [5.01, 4.99, 20.97], [2.87, 3.58, 21.47], [7.88, 2.18, 21.95], [7.85, 4.71, 22.37], [5.72, 3.32, 22.85], [5.76, 5.89, 23.35], [7.91, 9.87, 2.44], [7.87, 7.3, 2.94], [10.0, 8.69, 3.42], [10.03, 6.16, 3.84], [5.01, 7.55, 4.32], [7.15, 8.96, 4.82], [7.17, 6.42, 5.24], [9.31, 7.82, 5.74], [9.3, 5.24, 6.2], [6.44, 10.65, 6.67], [6.44, 8.07, 7.13], [8.58, 9.47, 7.62], [8.59, 6.93, 8.05], [10.73, 8.34, 8.53], [5.72, 9.73, 9.04], [5.75, 7.2, 9.46], [7.88, 8.6, 9.93], [7.83, 6.01, 10.45], [9.98, 7.49, 10.9], [5.02, 8.83, 11.32], [7.2, 10.22, 11.66], [9.02, 6.51, 12.9], [6.83, 7.82, 12.9], [9.21, 9.01, 12.89], [7.2, 10.22, 14.13], [5.02, 8.83, 14.47], [9.98, 7.49, 14.89], [7.83, 6.01, 15.34], [7.88, 8.6, 15.86], [5.75, 7.2, 16.33], [5.72, 9.73, 16.76], [10.73, 8.33, 17.26], [8.59, 6.93, 17.74], [8.58, 9.47, 18.16], [6.44, 8.07, 18.66], [6.44, 10.65, 19.12], [9.3, 5.24, 19.59], [9.31, 7.82, 20.06], [7.17, 6.42, 20.55], [7.15, 8.96, 20.97], [5.01, 7.55, 21.47], [10.03, 6.16, 21.95], [10.0, 8.69, 22.37], [7.87, 7.3, 22.85], [7.91, 9.87, 23.35], [3.76, 2.5, 12.9]], "top_of_the_easiest_route_A": [[2.42, 1.41, 0.0], [4.62, 0.12, 0.0], [2.23, -1.09, 0.0], [4.27, -2.28, 1.23], [6.46, -0.9, 1.56], [1.44, 0.48, 1.99], [1.44, 0.48, 23.8], [6.46, -0.9, 24.23], [4.27, -2.28, 24.56], [4.56, 5.38, 0.0], [6.77, 4.1, 0.0], [4.38, 2.89, 0.0], [6.42, 1.69, 1.23], [8.61, 3.08, 1.56], [3.59, 4.45, 1.99], [3.59, 4.45, 23.8], [8.61, 3.08, 24.23], [6.42, 1.69, 24.56], [6.71, 9.36, 0.0], [8.92, 8.07, 0.0], [6.52, 6.86, 0.0], [8.56, 5.66, 1.23], [10.75, 7.05, 1.56], [5.74, 8.43, 1.99], [5.74, 8.43, 23.8], [10.75, 7.05, 24.23], [8.56, 5.66, 24.56], [3.62, 1.92, 2.44], [3.57, -0.65, 2.94], [5.7, 0.74, 3.42], [5.74, -1.79, 3.84], [0.72, -0.4, 4.32], [2.86, 1.01, 4.81], [2.87, -1.52, 5.24], [5.01, -0.13, 5.73], [5.01, -2.71, 6.2], [2.15, 2.71, 6.66], [2.14, 0.13, 7.12], [4.29, 1.52, 7.61], [4.3, -1.02, 8.04], [6.44, 0.39, 8.55], [1.41, 1.77, 9.0], [1.45, -0.75, 9.46], [3.59, 0.64, 9.9], [3.55, -1.92, 10.42], [5.73, -0.49, 10.9], [0.66, 0.86, 11.29], [2.66, 2.36, 11.39], [4.71, -1.44, 12.9], [2.57, 0.03, 12.9], [5.08, 0.98, 12.9], [2.66, 2.36, 14.4], [0.66, 0.86, 14.5], [5.73, -0.49, 14.89], [3.55, -1.92, 15.37], [3.59, 0.64, 15.9], [1.45, -0.75, 16.33], [1.41, 1.77, 16.79], [6.44, 0.39, 17.24], [4.3, -1.02, 17.75], [4.29, 1.52, 18.18], [2.14, 0.13, 18.67], [2.15, 2.71, 19.13], [5.01, -2.71, 19.59], [5.01, -0.13, 20.06], [2.87, -1.52, 20.55], [2.86, 1.01, 20.98], [0.72, -0.4, 21.47], [5.74, -1.79, 21.95], [5.7, 0.74, 22.38], [3.57, -0.65, 22.86], [3.62, 1.92, 23.36], [5.76, 5.89, 2.44], [5.72, 3.32, 2.93], [7.85, 4.71, 3.42], [7.88, 2.18, 3.84], [2.86, 3.58, 4.32], [5.01, 4.99, 4.81], [5.02, 2.45, 5.24], [7.16, 3.84, 5.74], [7.16, 1.26, 6.2], [4.3, 6.68, 6.66], [4.3, 4.1, 7.12], [6.44, 5.5, 7.62], [6.45, 2.95, 8.05], [8.58, 4.36, 8.54], [3.57, 5.77, 9.02], [3.64, 3.24, 9.41], [5.74, 4.62, 9.94], [5.69, 2.03, 10.45], [7.86, 3.48, 10.88], [2.84, 4.88, 11.27], [5.04, 6.27, 11.65], [6.92, 2.58, 12.9], [4.73, 4.0, 12.9], [7.1, 5.07, 12.9], [5.04, 6.27, 14.14], [2.84, 4.88, 14.52], [7.86, 3.48, 14.91], [5.69, 2.03, 15.34], [5.74, 4.62, 15.85], [3.64, 3.24, 16.38], [3.57, 5.77, 16.77], [8.58, 4.36, 17.25], [6.45, 2.95, 17.74], [6.43, 5.5, 18.16], [4.3, 4.1, 18.67], [4.3, 6.68, 19.13], [7.16, 1.26, 19.59], [7.16, 3.84, 20.06], [5.02, 2.45, 20.55], [5.01, 4.99, 20.98], [2.87, 3.58, 21.47], [7.88, 2.18, 21.95], [7.85, 4.71, 22.37], [5.72, 3.32, 22.86], [5.76, 5.89, 23.36], [7.91, 9.87, 2.44], [7.87, 7.3, 2.94], [10.0, 8.69, 3.42], [10.03, 6.16, 3.84], [5.01, 7.55, 4.32], [7.15, 8.96, 4.82], [7.17, 6.42, 5.24], [9.31, 7.82, 5.73], [9.3, 5.24, 6.2], [6.44, 10.65, 6.67], [6.44, 8.07, 7.13], [8.59, 9.47, 7.62], [8.59, 6.93, 8.05], [10.74, 8.34, 8.54], [5.72, 9.74, 9.03], [5.75, 7.21, 9.46], [7.88, 8.6, 9.92], [7.83, 6.02, 10.43], [9.95, 7.5, 10.88], [5.01, 8.84, 11.32], [7.18, 10.22, 11.67], [9.07, 6.51, 12.9], [6.83, 7.8, 12.9], [9.22, 8.99, 12.9], [7.18, 10.22, 14.12], [5.01, 8.84, 14.47], [9.94, 7.5, 14.91], [7.83, 6.02, 15.36], [7.88, 8.6, 15.87], [5.75, 7.21, 16.34], [5.72, 9.74, 16.76], [10.74, 8.34, 17.26], [8.59, 6.93, 17.74], [8.59, 9.47, 18.17], [6.44, 8.07, 18.66], [6.44, 10.65, 19.12], [9.3, 5.24, 19.59], [9.31, 7.82, 20.06], [7.17, 6.42, 20.55], [7.15, 8.96, 20.97], [5.01, 7.55, 21.47], [10.03, 6.16, 21.95], [10.0, 8.69, 22.38], [7.87, 7.3, 22.85], [7.91, 9.87, 23.35], [3.32, 1.97, 12.9]]}, "run_times": ["search for forms and paths on the learned potential PET-MAD (163 atoms): 2,493 s on 16 vCPUs (AMD EPYC).", "r²SCAN relaxations of forms, paths and saddles in the DFT code, 32 runs (82 to 163 atoms): 27 to 5,505 s each on 8 vCPUs (AMD EPYC, Intel Xeon).", "search for forms and paths on the learned potential PET-MAD, 21 runs (82 to 163 atoms): 2 to 1,234 s each on 8 vCPUs (AMD EPYC, Intel Xeon).", "r²SCAN single point, with a search for lower electronic states, in the DFT code, 6 runs (163 to 433 atoms): 33 to 118 s each on one H100.", "r²SCAN single point, with a search for lower electronic states, in the DFT code, 2 runs (162 to 163 atoms): 673 to 856 s each on 16 vCPUs (AMD EPYC, AMD EPYC 9755).", "PBEsol stresses of the perfect crystal, for its lattice, in the DFT code (3 atoms): 20 s on 16 vCPUs (AMD EPYC).", "PBEsol single point, with a search for lower electronic states, in the DFT code, 5 runs (163 to 433 atoms): 20 to 38 s each on one H100.", "RPBE stresses of the perfect crystal, for its lattice, in the DFT code (3 atoms): 19 s on 16 vCPUs (AMD EPYC).", "RPBE single point, with a search for lower electronic states, in the DFT code, 5 runs (163 to 433 atoms): 23 to 40 s each on one H100.", "PBEsol single point, with a search for lower electronic states, in the DFT code (162 atoms): 485 s on 16 vCPUs (AMD EPYC 9755).", "RPBE single point, with a search for lower electronic states, in the DFT code (162 atoms): 531 s on 16 vCPUs (AMD EPYC 9755).", "r²SCAN single point, with a search for lower electronic states, in the DFT code, 6 runs (81 to 82 atoms): 309 to 821 s each on 8 vCPUs (AMD EPYC, Intel Xeon).", "PBEsol single point, with a search for lower electronic states, in the DFT code, 4 runs (81 to 82 atoms): 153 to 336 s each on 8 vCPUs (AMD EPYC, Intel Xeon).", "RPBE single point, with a search for lower electronic states, in the DFT code, 4 runs (81 to 82 atoms): 123 to 181 s each on 8 vCPUs (AMD EPYC).", "r²SCAN relaxation (82 atoms): 100 s on 8 vCPUs (AMD EPYC).", "rev-vdW-DF2 stresses of the perfect crystal, for its lattice, in the DFT code (3 atoms): 36 s on 16 vCPUs (Intel Xeon).", "rev-vdW-DF2 single point, with a search for lower electronic states, in the DFT code, 2 runs (81 to 82 atoms): 142 to 218 s each on 8 vCPUs (AMD EPYC, Intel Xeon).", "r²SCAN relaxation (433 atoms): 20 s on one H100.", "rev-vdW-DF2 single point, with a search for lower electronic states, in the DFT code, 2 runs (432 to 433 atoms): 28 to 55 s each on one H100."]}